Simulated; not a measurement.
{"formula": "FeTc2O8", "space_group": "C2/m", "property": "orbital make-up of the electronic states", "method": {"name": "r²SCAN+rVV10, with Löwdin's projections of the states", "program": "our DFT code", "known_error": "In our tests on 61 crystals, our DFT code and VASP agreed within 0.05 eV on a centre and 1 point on a share nine times in ten, but another choice of orbitals often changes a share by 10 to 60% of itself, and typically moves a centre by 0.1 eV, or by 0.3 for an early metal's d and 0.7 for a metal's p."}, "notes": ["Our DFT code projects the states on free atoms' orbitals, made orthogonal by Löwdin's method, and our own script averages over energy, so counts and shares are approximate.", "A shell's centre is the mean energy of the middle 80% of its filled states, over all its element's atoms, and its marks are the means around their 10% and 90% points. Its count includes its share of the bonds, so a formally empty shell has one too.", "What a shell has below the lowest energy that is counted, as in the 2s bands of N, O and F, is left out, so its count can be short.", "Energies are from the Fermi level, and states are counted down to −12 eV. A shell may have gaps between its marks, so its centre is a mean and needn't be a level. Weight in a distant band can pull a mark far out, and the centre too.", "Densities of states are of both spins, and are converged to about 5%, except beside narrow peaks and in dips. Those at the Fermi level are averaged over about 0.1 eV, so beside a steep edge they take in its tail.", "The rest of the states lies in shells that aren't named, such as most elements' outer s, or in no orbital, as between the atoms. Most metals' empty p shells aren't projected on, so their neighbours' counts and shares take in part of that weight.", "The remaining notes are on the crystal's structure and ground state.", "Without a U, r²SCAN+rVV10 can turn an insulating oxide or halide with moments into a metal.", "r²SCAN+rVV10 can give a metal moments that are too large, or that the real one lacks, and can choose the wrong order."], "caution": "The crystal's structure or ground state is in some doubt; see the notes after the results.", "values": {"filled_shells": {"Fe 3d": {"electrons_per_atom": 5.9, "centre_eV": -4.41, "lower_mark_eV": -7.6, "upper_mark_eV": -1.3}, "Tc 4d": {"electrons_per_atom": 4.3, "centre_eV": -7.1, "lower_mark_eV": -8.2, "upper_mark_eV": -4.6}, "O 2p": {"electrons_per_atom": 4.7, "centre_eV": -4.99, "lower_mark_eV": -7.8, "upper_mark_eV": -3.1}}, "states_at_the_fermi_level_per_eV_per_atom": 0.22, "mean_states_per_eV_per_atom_in_ranges_from_the_fermi_level": {"−1.5 to 0 eV": 0.061, "−0.3 to 0 eV": 0.18, "0 to 0.3 eV": 0.2, "0 to 1.5 eV": 0.57}, "shares_at_the_fermi_level_percent": {"Fe 3d": 52, "Tc 4d": 25, "O 2p": 21, "the rest": 2}, "states_at_the_fermi_level_per_eV_per_atom_of_its_element": {"Fe 3d": 1.27, "Tc 4d": 0.3, "O 2p": 0.063}}, "structure": {"cell": {"a": 9.575, "b": 5.698, "c": 5.718, "beta": 90.49}, "sites": [["Fe", "2a", 0, 0, 0], ["Tc", "4i", 0.3252, 0, 0.2945], ["O", "4i", 0.1456, 0, 0.2502], ["O", "4i", 0.3564, 0, 0.5861], ["O", "8j", 0.1053, 0.2511, 0.8343]], "relaxed_in": "r²SCAN+rVV10", "starting_structure": "a guess, made by putting other elements into another crystal's structure, and relaxing or resizing it with learned potentials"}, "ground_state": {"method": "r²SCAN+rVV10", "program": "our DFT code", "energy_above_hull_meV_per_atom": 0, "magnetic_order": "ferromagnetic", "kind_of_order_is_decided_in_this_method": false}, "notes_on_the_results": {"notes": ["Within 1.5 eV of the Fermi level the density of states, per eV and atom and averaged over about 0.1 eV, is highest (1.25) at +1.05 eV. It stays above half of that from +0.73 to +1.33 eV. Unaveraged, it is under 0.002, as in a gap or a very light band, from about −1.88 to −0.63 eV.", "The remaining notes are on the crystal's structure and ground state.", "The crystal's relaxation moved far from the starting structure.", "The crystal's relaxation began in space group P-3m1 with 11 atoms in the primitive cell, and didn't keep that symmetry.", "The magnetic order is undecided, since the lowest states are too close to rank with confidence.", "The ground state's Fermi level lies about 0.6 eV above a gap of about 1.3 eV, with 1 electron between them for every 11 atoms."]}, "run_times": {"this_property": ["Our DFT code, r²SCAN+rVV10 single point with density of states (11 atoms, 294 k-points, 2,352-point k-mesh for the density of states, spin-polarised): 95 s on 16 vCPUs (Intel Xeon)."]}}